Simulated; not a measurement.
{"formula": "Sr3Gd4O9", "space_group": "R3", "property": "surface energy and band edges", "of": {"face": "(0 1 -1 2)", "terminations": ["O, with Sr at 0.24 Å, O at 0.79 Å, Gd at 0.88 Å, O at 1.30 Å, Gd at 1.50 Å and 2 O at 1.89 Å beneath it as cut", "O, with Sr at 0.21 Å and O at 0.63 Å beneath it as cut"]}, "method": {"name": "r²SCAN on a slab", "program": "dft"}, "notes": ["The cut breaks 9.0 Sr–O (2.45 to 2.91 Å) and 5.4 Gd–O (2.22 to 2.25 Å) bonds per nm², for the two new faces together.", "The slab's two sides differ, so its energy and stress are their means, and any pair of numbers is in the order of the terminations.", "The slab is bare and stoichiometric. A learned potential (PET-OMat, with Tb for Gd) chose its cut.", "The remaining notes are on the crystal's structure and ground state.", "The gap in r²SCAN is typically 20 to 30% too narrow, by our tests.", "r²SCAN can choose the wrong magnetic order, or give one to a crystal that really has none."], "caution": "Some of these results are doubtful; see the notes after them.", "structure": {"cell": {"a": 6.008, "c": 25.688}, "sites": [["Sr", "3a", 0, 0, 0], ["Sr", "3a", 0, 0, 0.1771], ["Sr", "3a", 0, 0, 0.5693], ["Gd", "3a", 0, 0, 0.3076], ["Gd", "3a", 0, 0, 0.4333], ["Gd", "3a", 0, 0, 0.7433], ["Gd", "3a", 0, 0, 0.8717], ["O", "9b", 0.0201, 0.6239, 0.0361], ["O", "9b", 0.0665, 0.3369, 0.9226], ["O", "9b", 0.0713, 0.732, 0.4825]], "relaxed_in": "r²SCAN", "starting_structure": "a guess, made by putting other elements into a known structure and scaling its cell", "slab": {"atoms": 80, "thickness_A": 24.1, "surface_cell": {"a": 6.01, "b": 9.24, "gamma": 90.0}}}, "values": {"mean_surface_energy_J_per_m2": null, "ionisation_energy_eV": null, "electron_affinity_eV": null}, "ground_state": {"method": "r²SCAN", "program": "dft", "energy_above_hull_meV_per_atom": 75, "magnetic_order": "ferrimagnetic", "kind_of_order_is_decided_in_this_method": false}, "notes_on_the_results": {"notes": ["Those differ slightly, which adds to the error of any difference between the runs, and can by itself fail a check.", "As cut, the slab has an electric field inside, from a polar cut or from charge that passes between its sides, and it wasn't relaxed. Another termination of this face needn't have one. Such a field tilts a slab's levels, and makes its energy depend on its thickness. So its figures are unreliable, and none is given as a value.", "The remaining notes are on the crystal's structure and ground state.", "The magnetic order is undecided, since the lowest states are too close to rank with confidence. Its opposed Gd moments are equal, as in an antiferromagnet, and it counts as ferrimagnetic only because no symmetry relates their sites."], "on_the_method": {"known_error": "None applies, since it gives no value."}}, "run_times": {"this_property": ["The learned potential PET-OMat, first guess at the structure, which DFT may not use (16 atoms): 12 s on 4 vCPUs (AMD EPYC).", "The learned potential PET-OMat, screening and relaxations of candidate slabs, 6 runs (at most 96 atoms): from 81 s (1 face) to 8.1 min (16 faces) on 16 vCPUs, summing to 23 min.", "r²SCAN single point, 22 runs (spin-polarised): from 33 s (48 atoms, 8 k-points, cell with vacuum) to 18 min (80 atoms, 45 k-points, cell with vacuum) on 16 vCPUs (AMD EPYC), summing to 2.2 h.", "r²SCAN single point, 6 runs (16 atoms, spin-polarised): from 49 s (48 k-points) to 62 s (56 k-points) on 4 vCPUs (AMD EPYC), summing to 5.8 min.", "r²SCAN single point, 3 runs (27 k-points, spin-polarised, cell with vacuum): from 14 min (128 atoms) to 30 min (160 atoms) on 32 vCPUs (Intel Xeon), summing to 64 min.", "r²SCAN single point, 2 runs (48 atoms, spin-polarised, cell with vacuum): 4.0 min (16 k-points) and 17 min (81 k-points) on 16 vCPUs (AMD EPYC).", "r²SCAN relaxation in a fixed cell, 3 runs (spin-polarised, cell with vacuum): from 2.1 min (48 atoms, 6 k-points, 10 steps) to 10 min (80 atoms, 24 k-points, 5 steps) on 16 vCPUs (AMD EPYC), summing to 17 min.", "r²SCAN single point with band energies (80 atoms, 45 k-points, bands at 17 k-points, spin-polarised, cell with vacuum): 19 min on 16 vCPUs (AMD EPYC).", "r²SCAN single point with band energies, 2 runs (16 atoms, bands at 1 k-point, spin-polarised): 20 s (32 k-points) and 21 s (25 k-points) on 4 vCPUs (AMD EPYC).", "HSE06 single point with band energies (16 atoms, 25 k-points, bands at 1 k-point, spin-polarised): 46 s on 16 vCPUs (AMD EPYC).", "HSE06 single point (48 atoms, 8 k-points, spin-polarised, cell with vacuum): 11 min on 16 vCPUs (Intel Xeon).", "Together these used 95 vCPU-hours.", "These runs were for 9 cuts of its faces together."]}}